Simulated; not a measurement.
{"subject": "Diffusion of S along the coincidence interface of Ir(111) with O-terminated α-quartz SiO2(0001)", "series": ["Solutes and the host's own atoms diffusing along the coincidence interface of Ir(111) with O-terminated α-quartz SiO2(0001), in which the moving element changes", "Diffusion of S along interfaces of Ir (fcc), in which the liner or cap changes"], "method": "Plane-wave PAW r²SCAN, at a cutoff of 570 eV, with no spin–orbit coupling, zero-point energy, tunnelling or entropy. The periodic cell has 146 sites and one defect, 9.8 Å from its images. Its size is fixed, as are the atoms at its second interface, 12.7 Å away through the Ir and 11.2 Å on the other side. The perfect crystal's cell has 108 sites, and meshes that are about as dense. A learned potential proposed the defect's forms and the hops between them, some of several atoms at once, from 4.5 Å into the Ir, where heights are negative, to 1.0 Å beyond the interface. The guest wasn't tried on the sites of the SiO2 or inside that, where it may lie lower. An optimiser of ours then relaxed on r²SCAN's forces the forms that might be lowest, and the forms and saddles of the lowest routes, aiming at 0.03 eV/Å, on 6 k-points and with a Gaussian smearing of 0.25 eV. Those runs had no spin. It passed by those of the host's hops that the potential, corrected by the case's DFT results, put about 0.3 eV or more under their route's top. For some lesser hop it found only a path that stays under the route's top, and no saddle. Hops in which atoms pass from site to site in a ring round the cell were left out. Each relaxed hop was traced from end to end, in steps that move no atom by more than about 1 Å, so a short one may have no points but its ends and its top. No frequencies were calculated. Each energy is a single point on 31 k-points, with a search for lower electronic states, extrapolated from a smearing of 0.15 eV. There the program solves a few k-points and interpolates to the rest, and the search's trials take a coarser mesh. The other methods are such single points on r²SCAN's deciding structures, on 31 k-points, scaled to their own volume of Ir: PBEsol (510 eV, lengths × 0.9959) and RPBE (510 eV, lengths × 1.011). Lengths, charges and moments are r²SCAN's. A route is a chain of hops that carries S on without end, at least partly along the named direction, and its migration barrier is its highest point over that defect's lowest form. A guest and its vacancy or extra atom travel together, within about half the cell's width, so routes on which they part are left out. Each activation energy counts from the lowest state in its own cell, so where the interface binds the mover it can have a higher one than the crystal and still carry more. An activation energy adds the cost of forming that defect from the lowest state of S in the same cell, with the host's atoms taken from or given to the perfect crystal.", "known_errors": "In random cases without a gap, a second search, twice as hard and on another potential, changed the easiest direction's value by 0.03 eV on average (2% of the mean value), and by over 0.1 eV in 4 of 32, and the other direction's by 0.02 eV on average (1% of the mean value), and by over 0.1 eV in 3 of 32. In tests, mostly of metals' grain boundaries, a new search in a cell of about twice the area changed the easiest direction's value by 0.15 eV on average (8% of the mean value), and by over 0.1 eV in 7 of 12, and the other direction's by 0.13 eV on average (6% of the mean value), and by over 0.1 eV in 3 of 11. One ordered boundary or interface at 0 K isn't a real one, which is more disordered and has many routes.", "lab_check": "This sort missed its lab check, of activation energies along wires' interfaces. Differences between liners or caps were off by 0.39 eV, or 128% of their measured size. Real liners and caps are often amorphous, and ours are crystals.", "clean_interface": {"method": "r²SCAN", "surface_cells_of_wire_and_partner": [13, 4], "angle_between_their_shortest_lattice_vectors_deg": 13.9, "wire_strain_percent": 0, "partner_principal_strains_percent": [-0.4, -0.4], "wire_thickness_A": 12.7, "partner_thickness_A": 11.1, "wire_atoms_in_a_full_layer": 13, "wire_atoms_added_at_the_interface": 0, "wires_outer_layers": [{"atoms": 13, "spacing_from_the_partners_first_layer_A": 1.86}], "pairs_across_the_interface": {"Ir-O": {"shortest_A": 1.94, "within_2.48_A": {"pairs_per_nm2": 14.4, "mean_A": 2.1}}, "Ir-Si": {"shortest_A": 3.01, "within_3.02_A": {"pairs_per_nm2": 1.2, "mean_A": 3.01}}}, "work_of_parting_one_layer_within_the_wire_J_m2": 5.17, "partner": "Every layer of it has distorted, by 0.25 to 0.74 Å.", "found_by": "learned potentials' searches over translations and the number of the wire's atoms, with the lowest forms relaxed in r²SCAN. The orientation and termination were chosen, and the interface was kept sharp."}, "in_the_perfect_crystal": [{"defect": "S on a site", "searched": {"PET-MAD": {"starts": 5, "forms": 2}, "r²SCAN": {"forms": 2}}, "forms": [{"form": "A", "S": {"neighbours_A": {"Ir": [2.34, 2.34, 2.35, 2.35]}, "next_atom_beyond_those_A": 2.83, "Voronoi_volume_A3": 14.2, "from_the_nearest_Ir_site_A": 0.62, "Bader_charge_e": -0.19}, "over_the_lowest_form_eV": {"r²SCAN": 0.0}}, {"form": "B", "S": {"neighbours_A": {"Ir": [2.3, 2.31, 2.31]}, "next_atom_beyond_those_A": 2.79, "Voronoi_volume_A3": 14.3, "from_the_nearest_Ir_site_A": 0.58, "Bader_charge_e": -0.17}, "over_the_lowest_form_eV": {"r²SCAN": 0.07}}], "lowest_form_over_the_lowest_state_of_S_here_eV": {"r²SCAN": 0.0, "PBEsol": 0.0, "RPBE": 0.0}}, {"defect": "S in place of Ir, with one Ir vacancy", "searched": {"PET-MAD": {"starts": 20, "forms": 9, "paths": 128}, "r²SCAN": {"forms": 2, "paths": 5, "further_tops_looked_at": 1}}, "forms": [{"form": "A", "S": {"neighbours_A": {"Ir": [2.35, 2.35, 2.35, 2.35]}, "next_atom_beyond_those_A": 2.92, "Voronoi_volume_A3": 16.8, "from_the_nearest_Ir_site_A": 0.96, "Bader_charge_e": -0.24}, "emptiest_Ir_site_before_it_was_emptied": {"neighbours_A": {"Ir": [2.72, 2.72, 2.72, 2.72, 2.72, 2.72, 2.72, 2.72, 2.72, 2.72, 2.72, 2.72]}, "next_atom_beyond_those_A": 3.84, "Voronoi_volume_A3": 14.2}, "nearest_atom_to_that_site_now_A": 1.76, "S_to_that_A": 1.76, "over_the_lowest_form_eV": {"r²SCAN": 0.0}}, {"form": "B", "S": {"neighbours_A": {"Ir": [2.27, 2.27, 2.5, 2.5]}, "next_atom_beyond_those_A": 2.82, "Voronoi_volume_A3": 15.8, "from_the_nearest_Ir_site_A": 0.6, "Bader_charge_e": -0.19}, "emptiest_Ir_site_before_it_was_emptied": {"neighbours_A": {"Ir": [2.72, 2.72, 2.72, 2.72, 2.72, 2.72, 2.72, 2.72, 2.72, 2.72, 2.72, 2.72]}, "next_atom_beyond_those_A": 3.84, "Voronoi_volume_A3": 14.2}, "nearest_atom_to_that_site_now_A": 2.52, "S_to_that_A": 2.52, "over_the_lowest_form_eV": {"r²SCAN": 0.45}}], "lowest_form_over_the_lowest_state_of_S_here_eV": {"r²SCAN": 0.74, "PBEsol": 1.05, "RPBE": 0.8}, "main_hops": [{"hop": 1, "between_forms": ["B", "A"], "atoms_that_move_A": [["Ir", 2.68]], "Ir_at_the_top": {"neighbours_A": {"S": [2.28], "Ir": [2.53, 2.57, 2.59, 2.8, 2.84, 2.86]}, "next_atom_beyond_those_A": 3.28, "Voronoi_volume_A3": 17.6, "Bader_charge_e": 0.11}, "top_over_its_two_ends_eV": {"r²SCAN": [1.52, 1.97]}, "top_over_the_lowest_form_eV": {"r²SCAN": 1.97}}], "lowest_route_in_any_direction": {"hops_in_a_repeat": 7, "repeat_A": 2.72, "highest_hop": 1, "migration_barrier_eV": {"r²SCAN": 1.97, "PBEsol": 1.97, "RPBE": 1.83}}}, {"defect": "S as an interstitial, or on a site beside an interstitial Ir atom", "not_calculated": "The learned potential put this defect's forms, and any routes that it found, over 1 eV above another's."}], "at_the_interface": [{"defect": "S on a site", "searched": {"PET-MAD": {"starts": 42, "forms": 31}, "r²SCAN": {"forms": 3}}, "forms": [{"form": "A", "S": {"height_A": -0.98, "neighbours_A": {"Ir": [2.29, 2.37, 2.41, 2.56]}, "next_atom_beyond_those_A": 2.84, "Voronoi_volume_A3": 16.6, "from_the_nearest_Ir_site_A": 0.54, "Bader_charge_e": -0.24}, "over_the_lowest_form_eV": {"r²SCAN": 0.0}}, {"form": "B", "S": {"height_A": -0.81, "neighbours_A": {"Ir": [2.26, 2.33, 2.34]}, "next_atom_beyond_those_A": 2.78, "Voronoi_volume_A3": 16.7, "from_the_nearest_Ir_site_A": 0.62, "Bader_charge_e": -0.21}, "over_the_lowest_form_eV": {"r²SCAN": 0.05}}, {"form": "C", "S": {"height_A": -0.83, "neighbours_A": {"Ir": [2.28, 2.3, 2.32]}, "next_atom_beyond_those_A": 2.8, "Voronoi_volume_A3": 15.8, "from_the_nearest_Ir_site_A": 0.66, "Bader_charge_e": -0.17}, "over_the_lowest_form_eV": {"r²SCAN": 0.1}}], "lowest_form_over_the_lowest_state_of_S_here_eV": {"r²SCAN": 0.41, "PBEsol": 0.31, "RPBE": 0.42}}, {"defect": "S in place of Ir, with one Ir vacancy", "searched": {"PET-MAD": {"starts": 292, "forms": 325, "paths": 227}, "r²SCAN": {"forms": 37, "paths": 18, "further_tops_looked_at": 6}}, "forms": [{"form": "A", "S": {"height_A": -1.1, "neighbours_A": {"Ir": [2.32, 2.33, 2.44]}, "next_atom_beyond_those_A": 2.81, "Voronoi_volume_A3": 18.4, "from_the_nearest_Ir_site_A": 0.55, "Bader_charge_e": -0.26}, "emptiest_Ir_site_before_it_was_emptied": {"height_A": -1.0, "neighbours_A": {"O": [2.06]}, "next_atom_beyond_those_A": 2.62, "Voronoi_volume_A3": 13.9}, "nearest_atom_to_that_site_now_A": 2.04, "S_to_that_A": 2.19, "over_the_lowest_form_eV": {"r²SCAN": 0.0}}, {"form": "B", "S": {"height_A": -0.89, "neighbours_A": {"Ir": [2.32, 2.32, 2.32]}, "next_atom_beyond_those_A": 2.93, "Voronoi_volume_A3": 17.4, "from_the_nearest_Ir_site_A": 0.7, "Bader_charge_e": -0.2}, "emptiest_Ir_site_before_it_was_emptied": {"height_A": -0.97, "neighbours_A": {"O": [2.09]}, "next_atom_beyond_those_A": 2.63, "Voronoi_volume_A3": 14.1}, "nearest_atom_to_that_site_now_A": 2.33, "S_to_that_A": 2.62, "over_the_lowest_form_eV": {"r²SCAN": 0.57}}, {"form": "C", "S": {"height_A": -0.91, "neighbours_A": {"Ir": [2.27, 2.35, 2.46, 2.58, 2.84]}, "next_atom_beyond_those_A": 3.01, "Voronoi_volume_A3": 16.9, "from_the_nearest_Ir_site_A": 0.64, "Bader_charge_e": -0.21}, "emptiest_Ir_site_before_it_was_emptied": {"height_A": -0.97, "neighbours_A": {"O": [2.32, 2.9], "Ir": [2.63, 2.65, 2.65, 2.71, 2.71, 2.72, 2.72, 2.73, 2.8]}, "next_atom_beyond_those_A": 3.37, "Voronoi_volume_A3": 14.7}, "nearest_atom_to_that_site_now_A": 2.49, "S_to_that_A": 2.93, "over_the_lowest_form_eV": {"r²SCAN": 0.67}}, {"form": "D", "S": {"height_A": -1.0, "neighbours_A": {"Ir": [2.29, 2.34, 2.39, 2.56, 2.75], "O": [2.71]}, "next_atom_beyond_those_A": 2.93, "Voronoi_volume_A3": 15.5, "from_the_nearest_Ir_site_A": 0.63, "Bader_charge_e": -0.18}, "emptiest_Ir_site_before_it_was_emptied": {"height_A": -1.0, "neighbours_A": {"O": [2.06]}, "next_atom_beyond_those_A": 2.62, "Voronoi_volume_A3": 13.9}, "nearest_atom_to_that_site_now_A": 1.88, "S_to_that_A": 3.08, "over_the_lowest_form_eV": {"r²SCAN": 1.11}}, {"form": "E", "S": {"height_A": -0.06, "neighbours_A": {"O": [1.66]}, "next_atom_beyond_those_A": 2.22, "Voronoi_volume_A3": 16.7, "from_the_nearest_Ir_site_A": 1.62, "Bader_charge_e": 0.54}, "emptiest_Ir_site_before_it_was_emptied": {"height_A": -0.97, "neighbours_A": {"O": [2.32, 2.9], "Ir": [2.63, 2.65, 2.65, 2.71, 2.71, 2.72, 2.72, 2.73, 2.8]}, "next_atom_beyond_those_A": 3.37, "Voronoi_volume_A3": 14.7}, "nearest_atom_to_that_site_now_A": 1.67, "S_to_that_A": 1.67, "over_the_lowest_form_eV": {"r²SCAN": 1.6}}], "lowest_form_over_the_lowest_state_of_S_here_eV": {"r²SCAN": 0.11, "PBEsol": 0.06, "RPBE": 0.0}, "main_hops": [{"hop": 1, "between_forms": ["E", "B"], "atoms_that_move_A": [["Ir", 2.43], ["S", 1.12]], "S_at_the_top": {"height_A": -0.14, "neighbours_A": {"Ir": [2.24, 2.29, 2.34]}, "next_atom_beyond_those_A": 2.85, "Voronoi_volume_A3": 16.0, "Bader_charge_e": -0.2}, "top_over_its_two_ends_eV": {"r²SCAN": [0.95, 1.98]}, "top_over_the_lowest_form_eV": {"r²SCAN": 2.55}}, {"hop": 2, "between_forms": ["one that isn't listed", "one that isn't listed"], "atoms_that_move_A": [["Ir", 2.92]], "Ir_at_the_top": {"height_A": -0.76, "neighbours_A": {"O": [2.07, 2.09], "S": [2.24]}, "next_atom_beyond_those_A": 2.51, "Voronoi_volume_A3": 14.4, "Bader_charge_e": 0.58}, "top_over_the_lowest_form_eV": {"r²SCAN": 2.55}}, {"hop": 3, "between_forms": ["D", "C"], "atoms_that_move_A": [["Ir", 2.56]], "Ir_at_the_top": {"height_A": -0.97, "neighbours_A": {"O": [1.92]}, "next_atom_beyond_those_A": 2.33, "Voronoi_volume_A3": 16.4, "Bader_charge_e": 0.5}, "top_over_its_two_ends_eV": {"r²SCAN": [1.5, 1.94]}, "top_over_the_lowest_form_eV": {"r²SCAN": 2.61}}], "lowest_route_along_[-101]": {"hops_in_a_repeat": 21, "repeat_A": {"[-101]": 6.8, "[1-21]": 7.06}, "highest_hop": 3, "migration_barrier_eV": {"r²SCAN": 2.61, "PBEsol": 2.75, "RPBE": 2.41}}, "lowest_route_along_[1-21]": {"hops_in_a_repeat": 21, "repeat_A": {"[-101]": 6.8, "[1-21]": 7.06}, "highest_hop": 3, "migration_barrier_eV": {"r²SCAN": 2.61, "PBEsol": 2.75, "RPBE": 2.41}}}, {"defect": "S as an interstitial, or on a site beside an interstitial Ir atom", "searched": {"PET-MAD": {"starts": 317, "forms": 177, "paths": 342}, "r²SCAN": {"forms": 17, "paths": 7, "further_tops_looked_at": 11}}, "forms": [{"form": "A", "S": {"height_A": 0.63, "neighbours_A": {"O": [1.61]}, "next_atom_beyond_those_A": 2.18, "Voronoi_volume_A3": 12.7, "from_the_nearest_Ir_site_A": 2.04, "Bader_charge_e": 0.59}, "host_atoms_well_off_their_sites": 2, "over_the_lowest_form_eV": {"r²SCAN": 0.0}}, {"form": "B", "S": {"height_A": 0.63, "neighbours_A": {"O": [1.61]}, "next_atom_beyond_those_A": 2.19, "Voronoi_volume_A3": 12.7, "from_the_nearest_Ir_site_A": 2.07, "Bader_charge_e": 0.56}, "host_atoms_well_off_their_sites": 1, "over_the_lowest_form_eV": {"r²SCAN": 0.06}}, {"form": "C", "S": {"height_A": 0.9, "neighbours_A": {"O": [1.77]}, "next_atom_beyond_those_A": 2.2, "Voronoi_volume_A3": 14.7, "from_the_nearest_Ir_site_A": 2.24, "Bader_charge_e": 0.46}, "host_atoms_well_off_their_sites": 2, "over_the_lowest_form_eV": {"r²SCAN": 0.06}}, {"form": "D", "S": {"height_A": 0.71, "neighbours_A": {"O": [1.78]}, "next_atom_beyond_those_A": 2.2, "Voronoi_volume_A3": 13.0, "from_the_nearest_Ir_site_A": 2.02, "Bader_charge_e": 0.41}, "host_atoms_well_off_their_sites": 1, "over_the_lowest_form_eV": {"r²SCAN": 0.95}}, {"form": "E", "S": {"height_A": 1.15, "neighbours_A": {"O": [1.64, 1.66]}, "next_atom_beyond_those_A": 2.15, "Voronoi_volume_A3": 12.1, "from_the_nearest_Ir_site_A": 2.2, "Bader_charge_e": 1.3}, "host_atoms_well_off_their_sites": 1, "over_the_lowest_form_eV": {"r²SCAN": 0.98}}], "lowest_form_over_the_lowest_state_of_S_here_eV": {"r²SCAN": 0.0, "PBEsol": 0.0, "RPBE": 0.21}, "main_hops": [{"hop": 1, "between_forms": ["one that isn't listed", "one that isn't listed"], "atoms_that_move_A": [["S", 2.8], ["Ir", 0.95], ["O", 0.85]], "S_at_the_top": {"height_A": 0.5, "neighbours_A": {"Ir": [2.11, 2.22]}, "next_atom_beyond_those_A": 2.48, "Voronoi_volume_A3": 13.3, "Bader_charge_e": -0.02}, "top_over_the_lowest_form_eV": {"r²SCAN": 1.48}}, {"hop": 2, "between_forms": ["E", "D"], "atoms_that_move_A": [["S", 1.68], ["O", 0.91]], "S_at_the_top": {"height_A": 0.98, "neighbours_A": {"O": [1.7]}, "next_atom_beyond_those_A": 2.1, "Voronoi_volume_A3": 13.8, "Bader_charge_e": 0.55}, "top_over_its_two_ends_eV": {"r²SCAN": [0.62, 0.65]}, "top_over_the_lowest_form_eV": {"r²SCAN": 1.6}}], "lowest_route_along_[-101]": {"highest_hop": 2, "migration_barrier_eV": {"r²SCAN": 1.6, "PBEsol": 1.35, "RPBE": 1.55}}, "lowest_route_along_[1-21]": {"highest_hop": 2, "migration_barrier_eV": {"r²SCAN": 1.6, "PBEsol": 1.35, "RPBE": 1.55}}}], "result": {"in the perfect crystal": {"carried_in_r²SCAN_by": "S in place of Ir, with one Ir vacancy", "activation_energy_eV": {"r²SCAN": 2.72, "PBEsol": 3.02, "RPBE": 2.62}}, "along [-101]": {"carried_in_r²SCAN_by": "S as an interstitial, or on a site beside an interstitial Ir atom", "activation_energy_eV": {"r²SCAN": 1.6, "PBEsol": 1.35, "RPBE": 1.77}}, "along [1-21]": {"carried_in_r²SCAN_by": "S as an interstitial, or on a site beside an interstitial Ir atom", "activation_energy_eV": {"r²SCAN": 1.6, "PBEsol": 1.35, "RPBE": 1.77}}, "segregation_energy_eV_negative_if_bound": {"r²SCAN": -3.03, "PBEsol": -2.86, "RPBE": -2.88}, "easiest_top_over_the_lowest_state_in_the_perfect_crystal_eV": {"r²SCAN": -1.43, "PBEsol": -1.51, "RPBE": -1.12}, "easiest_direction_less_the_perfect_crystal_eV": {"r²SCAN": -1.11, "PBEsol": -1.67, "RPBE": -0.86}, "agreement": "The methods agree on the sign. In r²SCAN, PBEsol and RPBE the activation energy is lower along the interface. They span 0.81 eV, or 49% of the largest.", "with_the_segregation_energy_counted": {"about": "That difference plus the segregation energy is the change in the activation energy of the flux of S, while it's dilute and in equilibrium with the perfect crystal. A strongly bound one soon fills its sites, and then gains less.", "easiest_direction_less_the_perfect_crystal_eV": {"r²SCAN": -4.15, "PBEsol": -4.53, "RPBE": -3.74}, "agreement": "The methods agree on the sign. In r²SCAN, PBEsol and RPBE that flux has a lower activation energy along the interface. They span 0.79 eV, or 17% of the largest."}, "log10_rates": {"about": "The common logarithm of (kT/h) exp(−E/kT), per second, with that activation energy as E. The prefactor is assumed, and entropies and correlation are left out, so it may be off by a few powers of ten.", "at_100_C": {"easiest direction": {"r²SCAN": -8.7, "PBEsol": -5.3, "RPBE": -11.0, "spread": 5.7}, "perfect crystal": {"r²SCAN": -23.8, "PBEsol": -27.9, "RPBE": -22.5, "spread": 5.4}}, "at_400_C": {"easiest direction": {"r²SCAN": 1.2, "PBEsol": 3.0, "RPBE": -0.1, "spread": 3.1}, "perfect crystal": {"r²SCAN": -7.2, "PBEsol": -9.5, "RPBE": -6.5, "spread": 3.0}}}}, "structures": {"of": "S as an interstitial, or on a site beside an interstitial Ir atom, at the interface, relaxed in r²SCAN", "cell_A": [[9.5154, 2.3545, 0.0], [-6.7967, 7.0634, 0.0], [0.8996, 0.0481, 23.8872]], "interface_at_z_A": 11.94, "symbols": "Si Si Si Si O O O O O O O O Ir Ir Ir Ir Ir Ir Ir Ir Ir Ir Ir Ir Ir O O O O O O O O Si Si Si Si O O O O O O O O Si Si Si Si O O O O O O O O Si Si Si Si O O O O O O O O Si Si Si Si O O O O O O O O Ir Ir Ir Ir Ir Ir Ir Ir Ir Ir Ir Ir Ir Ir Ir Ir Ir Ir Ir Ir Ir Ir Ir Ir Ir Ir Ir Ir Ir Ir Ir Ir Ir Ir Ir Ir Ir Ir Ir Ir Ir Ir Ir Ir Ir Ir Ir Ir Ir Ir Ir Ir Ir Ir Ir Ir Ir Ir Ir Ir Ir Ir Ir Ir Ir S", "lowest_form_A": [[6.92, 3.02, 21.11], [3.66, 5.94, 20.97], [1.98, 1.24, 21.06], [-1.11, 5.53, 21.12], [6.95, 1.86, 22.28], [3.87, 4.54, 21.79], [-5.1, 6.9, 21.82], [-1.07, 4.18, 21.99], [-1.36, 6.79, 22.16], [1.69, 2.42, 22.22], [2.85, 6.95, 21.95], [6.92, 4.42, 21.89], [-5.23, 6.78, 23.82], [-0.68, 2.0, 0.01], [-2.09, 4.31, 0.05], [-2.53, 6.75, 23.87], [1.99, 2.03, 0.01], [0.62, 4.4, 0.06], [-0.79, 6.67, 0.04], [4.71, 2.02, 0.02], [4.2, 4.46, 23.78], [2.86, 6.81, 23.87], [7.37, 2.01, 0.01], [6.94, 4.45, 23.86], [4.71, 6.74, 0.04], [-2.07, 7.62, 13.01], [1.95, 5.15, 12.98], [-0.61, 0.28, 12.88], [5.94, 5.26, 12.76], [0.62, 7.43, 13.0], [3.58, 2.93, 12.97], [4.87, 7.66, 12.74], [-0.85, 2.74, 13.94], [1.09, 6.18, 13.9], [4.5, 1.93, 13.86], [5.55, 6.55, 13.75], [-0.31, 1.16, 14.15], [5.86, 2.69, 14.35], [2.04, 6.68, 15.1], [1.26, 1.3, 14.43], [-2.7, 4.91, 14.48], [-0.13, 5.38, 14.62], [3.74, 1.51, 15.24], [4.55, 5.96, 14.84], [8.35, 2.96, 15.38], [6.76, 2.82, 15.69], [3.3, 6.01, 15.86], [2.24, 1.18, 15.71], [-1.45, 5.11, 15.5], [6.59, 1.49, 16.54], [2.98, 4.52, 16.39], [-4.72, 6.75, 16.28], [-1.34, 3.76, 16.39], [-1.6, 6.32, 16.56], [1.8, 2.22, 16.85], [3.64, 6.94, 17.12], [6.41, 4.13, 16.58], [-0.73, 7.35, 17.45], [2.44, 3.53, 17.55], [4.05, 8.43, 17.55], [7.31, 5.2, 17.4], [-1.72, 7.92, 18.58], [1.27, 4.22, 18.41], [2.76, 9.26, 18.03], [6.28, 6.09, 18.26], [0.61, 6.7, 18.1], [3.68, 3.1, 18.49], [-4.43, 6.01, 18.78], [-1.15, 2.15, 18.39], [1.24, 5.66, 19.15], [4.46, 2.07, 19.44], [-3.56, 4.81, 19.41], [9.18, 3.33, 19.11], [5.65, 2.87, 20.16], [2.78, 5.91, 19.6], [1.0, 1.54, 19.82], [-2.2, 5.46, 19.96], [0.34, 5.71, 20.47], [3.49, 1.42, 20.56], [5.14, 6.48, 20.61], [8.24, 2.7, 20.25], [-4.81, 5.97, 2.13], [0.64, 1.24, 2.19], [-0.73, 3.59, 2.2], [-2.1, 5.94, 2.21], [3.34, 1.26, 2.13], [2.01, 3.61, 2.18], [0.63, 5.98, 2.12], [-0.73, 8.31, 2.22], [4.69, 3.61, 2.12], [3.33, 5.96, 2.15], [1.99, 8.32, 2.11], [7.43, 3.61, 2.11], [6.05, 5.94, 2.17], [-3.45, 5.18, 4.38], [-4.81, 7.52, 4.36], [0.64, 2.81, 4.39], [-0.73, 5.16, 4.37], [-2.08, 7.53, 4.4], [3.35, 2.81, 4.36], [1.99, 5.17, 4.38], [0.64, 7.52, 4.37], [6.07, 2.81, 4.38], [4.7, 5.16, 4.38], [3.35, 7.51, 4.39], [8.79, 2.82, 4.36], [-2.09, 2.81, 4.36], [-2.08, 4.38, 6.6], [-3.44, 6.75, 6.6], [2.0, 2.04, 6.6], [0.64, 4.39, 6.6], [-0.71, 6.75, 6.6], [4.71, 2.04, 6.61], [3.36, 4.39, 6.6], [1.99, 6.74, 6.6], [7.43, 2.04, 6.6], [6.07, 4.39, 6.58], [4.71, 6.75, 6.59], [-6.16, 6.74, 6.58], [-0.72, 2.03, 6.61], [-0.74, 3.6, 8.78], [-2.08, 5.96, 8.83], [3.38, 1.27, 8.82], [2.02, 3.62, 8.83], [0.65, 5.96, 8.84], [-0.71, 8.29, 8.85], [4.71, 3.6, 8.8], [3.36, 5.94, 8.85], [2.0, 8.29, 8.86], [7.45, 3.62, 8.8], [6.08, 5.98, 8.76], [-4.8, 5.97, 8.75], [0.63, 1.25, 8.79], [0.7, 2.79, 10.94], [-0.75, 5.22, 10.97], [-2.07, 7.56, 11.03], [3.38, 2.84, 11.02], [2.04, 5.19, 11.02], [0.64, 7.52, 11.03], [6.1, 2.82, 10.92], [4.77, 5.17, 10.96], [3.42, 7.55, 10.98], [8.81, 2.81, 10.95], [-2.14, 2.84, 11.12], [-3.48, 5.26, 10.94], [2.0, 0.49, 10.91], [-0.55, 3.52, 12.57]], "top_of_the_easiest_route_A": [[6.92, 3.02, 21.11], [3.66, 5.94, 20.97], [1.98, 1.24, 21.06], [-1.11, 5.53, 21.12], [6.95, 1.86, 22.28], [3.87, 4.54, 21.79], [-5.1, 6.9, 21.82], [-1.07, 4.18, 21.99], [-1.36, 6.79, 22.16], [1.69, 2.42, 22.22], [2.85, 6.95, 21.95], [6.92, 4.42, 21.89], [-5.23, 6.78, 23.82], [-0.68, 2.0, 0.01], [-2.09, 4.31, 0.05], [-2.53, 6.75, 23.87], [1.99, 2.03, 0.01], [0.62, 4.4, 0.06], [-0.79, 6.67, 0.04], [4.71, 2.02, 0.02], [4.2, 4.46, 23.78], [2.86, 6.81, 23.87], [7.37, 2.01, 0.01], [6.94, 4.45, 23.86], [4.71, 6.74, 0.04], [-2.07, 7.67, 13.07], [1.86, 5.04, 12.96], [-0.04, 0.46, 13.01], [5.28, 5.27, 12.91], [0.73, 7.43, 13.02], [3.37, 2.85, 12.9], [3.97, 7.51, 13.01], [-1.42, 2.69, 13.14], [0.93, 6.04, 13.85], [4.25, 1.93, 13.9], [5.06, 6.59, 13.83], [-0.7, 1.64, 14.09], [5.44, 2.82, 14.52], [1.72, 6.37, 15.22], [0.64, 2.04, 14.92], [-3.1, 5.04, 14.32], [-0.48, 5.3, 14.24], [3.31, 1.52, 15.16], [4.4, 6.0, 15.17], [7.96, 3.06, 15.04], [6.53, 2.8, 15.7], [3.05, 5.96, 16.02], [1.84, 1.35, 15.8], [-1.74, 5.06, 15.23], [6.54, 1.35, 16.37], [2.88, 4.46, 16.57], [-5.18, 6.84, 16.11], [-1.66, 3.63, 16.02], [-1.66, 6.19, 16.42], [1.82, 2.11, 17.21], [3.27, 7.02, 17.2], [6.32, 3.96, 16.81], [-0.84, 7.26, 17.33], [2.39, 3.51, 17.77], [3.85, 8.48, 17.5], [7.24, 5.21, 17.32], [-1.85, 7.94, 18.39], [1.17, 4.22, 18.55], [2.64, 9.37, 18.06], [6.28, 6.19, 18.16], [0.46, 6.65, 18.09], [3.65, 3.19, 18.71], [-4.48, 6.04, 18.61], [-1.1, 2.33, 18.31], [1.19, 5.7, 19.18], [4.45, 2.0, 19.44], [-3.6, 4.88, 19.32], [9.16, 3.49, 19.1], [5.68, 2.72, 20.16], [2.73, 5.94, 19.62], [1.0, 1.61, 19.84], [-2.23, 5.49, 19.96], [0.34, 5.8, 20.53], [3.5, 1.31, 20.55], [5.1, 6.51, 20.51], [8.25, 2.85, 20.24], [-4.79, 5.96, 2.13], [0.66, 1.22, 2.19], [-0.71, 3.58, 2.2], [-2.08, 5.92, 2.21], [3.36, 1.25, 2.14], [2.03, 3.6, 2.18], [0.65, 5.96, 2.13], [-0.71, 8.3, 2.23], [4.72, 3.61, 2.12], [3.36, 5.95, 2.15], [2.02, 8.32, 2.11], [7.45, 3.6, 2.11], [6.08, 5.93, 2.17], [-3.4, 5.15, 4.38], [-4.76, 7.49, 4.37], [0.69, 2.79, 4.39], [-0.68, 5.14, 4.37], [-2.03, 7.5, 4.4], [3.4, 2.79, 4.37], [2.05, 5.15, 4.38], [0.69, 7.5, 4.38], [6.12, 2.78, 4.39], [4.75, 5.14, 4.38], [3.4, 7.48, 4.4], [8.84, 2.79, 4.37], [-2.04, 2.79, 4.36], [-2.01, 4.35, 6.6], [-3.36, 6.7, 6.61], [2.07, 2.0, 6.6], [0.7, 4.36, 6.6], [-0.65, 6.72, 6.62], [4.79, 2.01, 6.59], [3.43, 4.35, 6.62], [2.06, 6.71, 6.61], [7.5, 2.0, 6.61], [6.15, 4.36, 6.6], [4.79, 6.69, 6.58], [-6.09, 6.7, 6.6], [-0.66, 2.0, 6.61], [-0.62, 3.56, 8.81], [-1.97, 5.94, 8.8], [3.49, 1.24, 8.8], [2.12, 3.58, 8.83], [0.76, 5.93, 8.83], [-0.61, 8.26, 8.86], [4.82, 3.57, 8.83], [3.46, 5.91, 8.89], [2.1, 8.25, 8.87], [7.55, 3.56, 8.82], [6.2, 5.91, 8.83], [-4.71, 5.9, 8.78], [0.75, 1.2, 8.75], [0.76, 2.78, 10.94], [-0.63, 5.12, 10.95], [-1.96, 7.5, 11.08], [3.49, 2.82, 10.97], [2.08, 5.13, 11.02], [0.73, 7.48, 11.06], [6.22, 2.79, 10.95], [4.92, 5.14, 11.0], [3.55, 7.46, 11.04], [8.9, 2.76, 10.96], [-1.88, 2.77, 11.09], [-3.27, 5.15, 10.92], [2.11, 0.38, 10.9], [1.64, 0.71, 12.93]]}, "run_times": ["search for forms and paths on the learned potential PET-MAD, 34 runs (107 to 147 atoms): 3 to 2,720 s each on 8 vCPUs (AMD EPYC, Intel Xeon).", "search for forms and paths on the learned potential PET-MAD, 2 runs (145 to 147 atoms): 11,301 to 11,823 s each on 16 vCPUs (AMD EPYC).", "r²SCAN relaxations of forms, paths and saddles in the DFT code, 95 runs (145 to 147 atoms): 125 to 10,967 s each on 16 vCPUs (AMD EPYC, AMD EPYC 9755, Intel Xeon, Intel Xeon 6975P-C, Intel Xeon Platinum 8488C).", "r²SCAN single point, with a search for lower electronic states, in the DFT code, 20 runs (108 to 147 atoms): 40 to 72 s each on one H100.", "PBEsol stresses of the perfect crystal, for its lattice, in the DFT code (1 atoms): 5 s on 16 vCPUs (AMD EPYC).", "PBEsol single point, with a search for lower electronic states, in the DFT code, 10 runs (107 to 147 atoms): 23 to 34 s each on one H100.", "RPBE stresses of the perfect crystal, for its lattice, in the DFT code (1 atoms): 5 s on 16 vCPUs (AMD EPYC).", "RPBE single point, with a search for lower electronic states, in the DFT code, 10 runs (107 to 147 atoms): 25 to 30 s each on one H100.", "r²SCAN single point, with a search for lower electronic states, in the DFT code, 2 runs (108 to 146 atoms): 48 to 49 s each on one H200.", "PBEsol single point, with a search for lower electronic states, in the DFT code, 2 runs (108 to 146 atoms): 22 s each on one H200.", "RPBE single point, with a search for lower electronic states, in the DFT code, 2 runs (108 to 146 atoms): 22 to 29 s each on one H200.", "r²SCAN relaxations of forms, paths and saddles in the DFT code, 10 runs (107 to 108 atoms): 375 to 4,251 s each on 8 vCPUs (AMD EPYC, Intel Xeon).", "r²SCAN single point, with a search for lower electronic states, in the DFT code, 3 runs (107 atoms): 384 to 700 s each on 16 vCPUs (AMD EPYC, AMD EPYC 9755)."]}